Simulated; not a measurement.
{"title": "Diffusion of I through ScAl, as an interstitial", "series": ["I in intermetallic compounds, between the sites", "Light impurities in ScAl, between the sites"], "method": "Plane-wave PAW DFT in VASP 6.6.1, in a neutral periodic cell of the ideal crystal, of fixed size, with no spin–orbit coupling. The supercells have no spin, though PBEsol tested the guest's main structures for a moment. The learned potentials PET-OMat-S 1.0 and PET-MAD-S 1.6 proposed structures and shaped the optimiser's steps, and give none of the values. r²SCAN relaxed them with quicker settings: a coarse 2×2×2 k-mesh, a smearing of 0.2 eV, a cutoff of 400 eV, and softer PAW datasets, some with fewer semicore shells. Those also gave the guest's force constants, by central differences with the host held still. Its final energies are single points at 500 eV, with the recommended or harder datasets, on a 4×4×4 mesh in the coarse mesh's density (Harris's energy), extrapolated from a smearing of 0.1 eV to none. For those each structure was given any symmetry that it had within 0.1 Å, and stretched to those datasets' lattice, which was relaxed at 800 eV. r²SCAN+rVV10, PBEsol and RPBE gave single points at those structures on the coarse mesh, stretched to each one's own lattice (for r²SCAN+rVV10 only to first order, by the pressure), and take r²SCAN's correction for the mesh and its force constants. Each relaxed its own gases and elements.", "search": "Between them the potentials found 19 forms and tried 108 paths. r²SCAN's runs on those that could matter numbered 34 for single points, 3 for relaxations and 4 for searches for saddles. Each new saddle that converged was followed down to its ends. Twenty random cases were searched again, harder and from another seed but with the same potentials. They gave no path that was over 0.02 eV (1%) lower. The guest may push out a host atom that stays near, but the crystal has no other defect. In a real film, grain boundaries are often much faster than the lattice.", "definitions": "A migration barrier is the highest saddle of the lowest path found on which the guest can travel without end in those directions, over its lowest form. Directions are on the conventional cell's three axes. The diffusivity is a lone interstitial's, from harmonic transition-state theory for each hop found, summed over the crystal's network of them. It counts only the guest's own vibrations, and leaves out the host's, tunnelling, recrossing, expansion, melting and changes of phase. The theory fails where a barrier is under a few kT, and an error of 0.1 eV is 0.75 decades at 400 °C. The activation energy and D₀ are those of the tangent to ln D against 1/kT. The permeability is the interstitials' steady flux times a film's thickness, with 1 bar of each named gas on one side and no guest on the other. It assumes a dilute solution, surfaces in equilibrium with the gases, and that no compound of the guest forms, so under a reactive gas it's only a coefficient, to be scaled down to the guest's real activity. A relaxation volume is the defect's swelling of the crystal at a fixed shape: the rise in the cell's pressure times its volume, over the bulk modulus for an even scaling of the perfect crystal. A free crystal's can differ much where the crystal is anisotropic or its atoms shift under pressure, and a small one even in sign. The strain energy is roughly what the even swelling would release, and hasn't been taken off.", "known_errors": "We found no sound measurement for this sort of guest and host, so these values are unchecked. In tests, a still finer mesh moved barriers by up to 0.04 eV (3%) in eight cases, harder datasets at 600 eV by up to 0.01 eV (1%) in six, and a self-consistent density by as much in five. The fine mesh's own correction can be 0.2 eV (about 10%), so the path that the coarse one chose may not be quite the lowest. The cell's size wasn't tested. Relaxation volumes come from the coarse mesh, and were up to 12% off for five interstitials, and probably about 20% for copper's vacancy, though one doubtful test gave 50%. A hop that seemed to lie well under the highest had only one single point, which can miss its top.", "doubts": ["Some of these results are doubtful; see the notes after them."], "host": {"name": "ScAl", "structure": "CsCl type", "space_group": "Pm-3m (221)", "r²SCAN lattice constants, Å": [3.372, 3.372, 3.372], "r²SCAN bulk modulus, under a uniform stretch with no relaxation, GPa": 83, "supercell": "108 sites, about 14 Å or more from their images", "formation energy, eV per atom": {"r²SCAN": -0.48, "r²SCAN+rVV10": -0.49, "PBEsol": -0.46, "RPBE": -0.43}, "r²SCAN mean Bader charges, e": {"Sc": 1.28, "Al": -1.28}}, "traps": "In r²SCAN, the Al vacancy binds this guest by 3.79 eV. In r²SCAN, the Sc vacancy binds this guest by 3.17 eV. With vacancies in equilibrium, r²SCAN has at most about 10^-17 of the guests as interstitials at 400 °C. So a measured diffusivity would be that much lower, unless the guest moves faster with vacancies, which wasn't calculated. Such traps lower the effective diffusivity, but not the steady permeation by interstitials.", "values": {"migration barrier in all three dimensions, eV": {"static": {"r²SCAN": 0.64, "r²SCAN+rVV10": 0.65, "PBEsol": 0.56, "RPBE": 0.61}, "with zero-point energies": {"r²SCAN": 0.65, "r²SCAN+rVV10": 0.65, "PBEsol": 0.56, "RPBE": 0.61}}, "agreement": "r²SCAN, r²SCAN+rVV10, PBEsol and RPBE put the lowest static barrier from 0.56 to 0.65 eV, a spread of 14% of r²SCAN's value.", "diffusivity": {"log₁₀ D, with D in m²/s": {"100 °C": {"r²SCAN": -16.1, "r²SCAN+rVV10": -16.2, "PBEsol": -15.0, "RPBE": -15.9}, "400 °C": {"r²SCAN": -12.3, "r²SCAN+rVV10": -12.3, "PBEsol": -11.7, "RPBE": -12.2}, "800 °C": {"r²SCAN": -10.5, "r²SCAN+rVV10": -10.5, "PBEsol": -10.2, "RPBE": -10.5}}, "activation energy at 400 °C, eV": {"r²SCAN": 0.64, "r²SCAN+rVV10": 0.64, "PBEsol": 0.55, "RPBE": 0.61}, "log₁₀ D₀ at 400 °C, with D₀ in m²/s": {"r²SCAN": -7.5, "r²SCAN+rVV10": -7.5, "PBEsol": -7.6, "RPBE": -7.6}}, "log₁₀ of the permeability, in atoms m⁻¹ s⁻¹": {"under I₂": {"100 °C": {"r²SCAN": -56.4, "r²SCAN+rVV10": -53.7, "PBEsol": -49.1, "RPBE": -53.9}, "400 °C": {"r²SCAN": -23.4, "r²SCAN+rVV10": -21.9, "PBEsol": -19.4, "RPBE": -22.0}, "800 °C": {"r²SCAN": -8.0, "r²SCAN+rVV10": -7.1, "PBEsol": -5.5, "RPBE": -7.2}}, "under HI and H₂": {"100 °C": {"r²SCAN": -58.1, "r²SCAN+rVV10": -55.3, "PBEsol": -50.9, "RPBE": -55.1}, "400 °C": {"r²SCAN": -24.5, "r²SCAN+rVV10": -23.0, "PBEsol": -20.6, "RPBE": -22.9}, "800 °C": {"r²SCAN": -8.9, "r²SCAN+rVV10": -7.9, "PBEsol": -6.4, "RPBE": -7.9}}}}, "the lowest form, in r²SCAN": {"form": "The guest is on a site of Al, 0.15 Å from its centre. Site with no atom of its own within 0.7 Å: Al (3.5 Å from the guest). An atom of Al (3.7 Å from the guest) lies off the sites, or shares one. An atom of Al (3.7 Å from the guest) lies off the sites, or shares one.", "guest's nearest atoms' distances, Å": {"Sc": [2.85, 2.85, 2.91, 2.91, 2.93, 3.01, 3.06, 3.23], "Al": [3.37, 3.48, 3.48, 3.58, 3.58, 3.66]}, "guest's Bader charge, e": -1.2, "guest's Bader volume, Å³": 30.1, "quanta of the guest's vibrations, meV": [9, 14, 14], "relaxation volume, Å³": 48.6, "strain energy of the fixed cell, eV": 0.3, "atoms around the guest (x y z from it, Å)": "Sc -1.44 1.59 -1.87; Sc 1.59 -1.44 -1.87; Sc 1.79 -1.65 1.59; Sc -1.65 1.79 1.59; Sc -1.71 -1.71 1.65; Sc 1.80 1.80 1.61; Sc -1.91 -1.91 -1.44; Sc 2.04 2.04 -1.43; Al 0.06 0.06 3.37; Al -3.47 0.09 -0.08; Al 0.09 -3.47 -0.08"}, "the highest saddle for travel in all three dimensions, in r²SCAN": {"on a hop in which": "the guest moves 2.18 Å, an atom of Al moves 1.35 Å and an atom of Al moves 1.35 Å", "form": "The guest lies 1.71 Å from the nearest site, which is one of Al. Sites with no atom of their own within 0.7 Å: Al (1.7 Å from the guest), Al (1.7 Å from the guest). An atom of Al (2.5 Å from the guest) lies off the sites, or shares one. An atom of Al (2.5 Å from the guest) lies off the sites, or shares one.", "guest's nearest atoms' distances, Å": {"Al": [2.52, 2.52], "Sc": [2.63, 2.64, 2.64, 2.75]}, "guest's Bader charge, e": -1.44, "guest's Bader volume, Å³": 28.8, "quanta of the guest's vibrations across the path, meV": [23, 23], "relaxation volume, Å³": 51.1, "strain energy of the fixed cell, eV": 0.33, "atoms around the guest (x y z from it, Å)": "Al -0.46 0.58 2.41; Al -0.58 0.46 -2.41; Sc 1.86 -1.86 0.00; Sc -2.02 -1.69 -0.09; Sc 1.69 2.02 0.09; Sc -1.95 1.95 0.00; Al -0.20 -3.19 1.70; Al 3.19 0.20 -1.70"}, "path": {"about": "These hops can be repeated without end, with any steps between forms that differ by under 0.35 Å, which are taken to have no barrier and aren't listed. Energies here are r²SCAN's with the quicker settings, which can be 0.1 eV or more off, over form A, which is the lowest. A form with no energy wasn't fully relaxed in DFT, and its shape may be a learned potential's.", "forms": {"A": {"energy, eV": 0.0, "form": "The guest is on a site of Al, 0.15 Å from its centre. Site with no atom of its own within 0.7 Å: Al (3.5 Å from the guest). An atom of Al (3.7 Å from the guest) lies off the sites, or shares one. An atom of Al (3.7 Å from the guest) lies off the sites, or shares one.", "guest's nearest atoms' distances, Å": {"Sc": [2.85, 2.85, 2.91, 2.91, 2.93, 3.01, 3.06, 3.23], "Al": [3.37, 3.48, 3.48, 3.58, 3.58, 3.66]}}, "B": {"energy, eV": null, "form": "The guest is on a site of Al, 0.54 Å from its centre. Sites with no atom of their own within 0.7 Å: Sc (3.4 Å from the guest), Sc (3.4 Å from the guest), Al (3.8 Å from the guest). An atom of Al (2.9 Å from the guest) lies off the sites, or shares one. An atom of Sc (3.9 Å from the guest) lies off the sites, or shares one. An atom of Sc (3.9 Å from the guest) lies off the sites, or shares one. An atom of Al (4.4 Å from the guest) lies off the sites, or shares one.", "guest's nearest atoms' distances, Å": {"Sc": [2.75, 2.75, 2.84, 2.84, 2.92, 2.92], "Al": [2.94, 3.08, 3.15, 3.56]}}, "C": {"energy, eV": 0.22, "form": "The guest lies 1.02 Å from the nearest site, which is one of Al. Site with no atom of its own within 0.7 Å: Al (1.0 Å from the guest). An atom of Al (2.5 Å from the guest) lies off the sites, or shares one.", "guest's nearest atoms' distances, Å": {"Al": [2.5, 2.94, 2.94], "Sc": [2.64, 2.64, 2.96, 2.96, 2.96, 2.96]}}}, "hops": [{"from": "A", "to": "B", "in which": "an atom of Al moves 1.48 Å and an atom of Sc moves 1.0 Å", "top, eV": 0.68}, {"from": "B", "to": "C", "in which": "an atom of Al moves 1.12 Å and an atom of Al moves 0.95 Å", "top, eV": 0.53}, {"from": "C", "to": "C", "in which": "the guest moves 1.92 Å, an atom of Al moves 1.32 Å and an atom of Al moves 1.32 Å", "top, eV": 0.65}, {"from": "C", "to": "B", "in which": "an atom of Al moves 1.12 Å and an atom of Al moves 0.95 Å", "top, eV": 0.53}, {"from": "B", "to": "A", "in which": "an atom of Al moves 1.48 Å and an atom of Sc moves 1.0 Å", "top, eV": 0.68}]}, "notes_on_the_results": {"doubts": ["In the lowest interstitial at least one of the host's atoms has left its own site, which may take a high barrier. The values assume that such an atom stays near, though it may go off altogether and leave the guest with a vacancy.", "With the lowest interstitial the whole cell distorts (its far half by 0.13 Å), so its energy may depend much on the cell's size.", "The fixed cell holds 0.30 eV of strain with the lowest interstitial, and in a larger one its energy would probably be lower by half of that or more.", "The fixed cell holds 0.33 eV of strain with the highest saddle, and in a larger one its energy would probably be lower by half of that or more."]}, "run_times": ["a perfect crystal, relaxed in r²SCAN in VASP, 4 runs (1 to 2 atoms): 33 to 265 s each on 32 vCPUs (AMD EPYC, Intel Xeon).", "a perfect crystal, relaxed in PBEsol in VASP, 3 runs (1 to 2 atoms): 27 to 106 s each on 32 vCPUs (AMD EPYC).", "a perfect crystal, relaxed in RPBE in VASP, 3 runs (1 to 2 atoms): 27 to 97 s each on 32 vCPUs (AMD EPYC).", "a perfect crystal, relaxed in r²SCAN+rVV10 in VASP, 3 runs (1 to 2 atoms): 52 to 306 s each on 32 vCPUs (AMD EPYC).", "a reference gas, relaxed in r²SCAN in VASP, with its vibrations, 3 runs (2 atoms): 191 to 381 s each on 16 vCPUs (AMD EPYC, Intel Xeon).", "a reference gas, relaxed in PBEsol in VASP, with its vibrations, 3 runs (2 atoms): 65 to 195 s each on 16 vCPUs (AMD EPYC).", "a reference gas, relaxed in RPBE in VASP, with its vibrations, 3 runs (2 atoms): 65 to 102 s each on 16 vCPUs (AMD EPYC).", "a reference gas, relaxed in r²SCAN+rVV10 in VASP, with its vibrations, 3 runs (2 atoms): 435 to 550 s each on 16 vCPUs (AMD EPYC, Intel Xeon).", "single points in r²SCAN and r²SCAN+rVV10 in VASP, with Bader charges by critic2, and r²SCAN's levels on the fine mesh, 6 runs (108 to 109 atoms): 4,301 to 10,513 s each on 32 vCPUs (AMD EPYC, Intel Xeon).", "a PBEsol single point in VASP, on the coarse mesh, 6 runs (108 to 109 atoms): 836 to 1,612 s each on 16 vCPUs (AMD EPYC, Intel Xeon).", "a RPBE single point in VASP, on the coarse mesh, 6 runs (108 to 109 atoms): 857 to 1,659 s each on 16 vCPUs (AMD EPYC, Intel Xeon).", "a search for forms and paths with the learned potential PET-OMat-S 1.0, which only proposes structures (109 atoms): 480 s on 8 vCPUs (Intel Xeon).", "a search for forms and paths with the learned potential PET-MAD-S 1.6, which only proposes structures (109 atoms): 385 s on 8 vCPUs (Intel Xeon).", "the choice of the next runs, with any further paths from the learned potential PET-OMat-S 1.0, 7 runs: 3 to 46 s each on 4 vCPUs (AMD EPYC, Intel Xeon).", "a r²SCAN single point in VASP, to screen a proposed structure, 34 runs (109 atoms): 668 to 4,371 s each on 16 vCPUs (AMD EPYC, Intel Xeon).", "a r²SCAN relaxation in VASP, with the guest's force constants, 3 runs (109 atoms): 3,666 to 24,304 s each on 32 vCPUs (AMD EPYC, Intel Xeon).", "a r²SCAN search for a saddle in VASP, with the guest's force constants and a descent to its ends, 4 runs (109 atoms): 6,164 to 11,158 s each on 32 vCPUs (AMD EPYC, Intel Xeon).", "PBEsol single points in VASP, with and without spin, 2 runs (109 atoms): 2,378 to 4,052 s each on 16 vCPUs (AMD EPYC, Intel Xeon)."]}